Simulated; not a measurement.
{"material": "P4/mmm NbIr(101) on I4/mmm Ca₄Bi₂O(001)", "family": "metals on semiconductors and insulators", "design": {"substrate": "Ca4Bi2O", "film": "NbIr", "fit": 1}, "method": "One abrupt interface between two stoichiometric slabs in vacuum, at 0 K, with the film strained to the substrate. Indices are on the axes of each space group's standard setting. Each crystal was relaxed beforehand in r²SCAN+rVV10 in VASP. The learned potential PET-MAD ranked its faces and endings, and with D3 chose the arrangement, and but for magnetic metals and some other magnets set the film's thinning and inner displacements and each slab's far face, which DFT holds as they are. r²SCAN+rVV10 in our DFT code (PAW, 480 eV, dipole correction) relaxed up to 6 Å on each side of the interface, and the same atoms of each slab alone, for up to three pairs of endings. The values are those of the pair with the highest work of separation less the cost of its two cuts, which is the potential's less what the bare slabs gain in DFT. Band edges are those of the unstrained bulk crystals in HSE06, plus any spin–orbit shift from r²SCAN in VASP, lined up by the atoms' potentials in each slab's middle, and followed to the interface along any field there.", "check_against_measurements": {"summary": "The barriers were compared with published measurements on 249 pairs, whatever face was measured and with a pair's two barriers related by its measured gap, and were 0.45 eV off for electrons and 0.53 for holes (root mean square), with the largest misses on wide gaps. Their differences between two substrates under one metal beat predicting none, though for electrons only narrowly without the gaps of over 5 eV, but those between two metals on one substrate didn't: they were 0.44 eV off against 0.38, though 70% of those measured at 0.2 eV or more had the right sign. The works were compared with those of 62 pairs, mostly from liquid drops on ceramics or glass and then raised by 28% (the median by which the solid metals' calculated surface energies exceed their liquids' measured surface tensions), and were 0.76 J/m² too high on average, most of all on nitrides, SiC and diamond, and their differences were worse than predicting none (1.04 against 0.54 J/m²). The dipole is unchecked. Where two metals' barriers were calculated to differ by 0.65 eV or more, the measured difference was typically a third of that, so a ranking of metals is the calculation's, and may not hold in real contacts. The 25 electron barriers that were calculated at 0.6 eV or less, with 1.5 eV or more for holes, were 0.5 eV too low on average. About a fifth of the library was added after this comparison: most of its magnets, ordered alloys and semimetals, every crystal of over 24 atoms, and those with Pr, Nd or a noble gas. Eleven electron barriers with those metals, seven of them Cr's, were then 0.77 eV off, or 0.43 without Cr on BN, which was 2.2 eV too low. Three more were stopped unfinished.", "properties": {"electron barrier": {"bar": "missed, with an error in a change of substrate of 0.63 eV, against a bar of 0.40 and 1.31 for predicting no change", "least_change_taken_as_resolved": "0.65 eV"}, "hole barrier": {"bar": "missed, with an error in a change of substrate of 0.80 eV, against a bar of 0.40 and 1.71 for predicting no change", "least_change_taken_as_resolved": "0.8 eV"}}, "failed": {"a barrier's change between two metals on one substrate": "an error of 0.44 eV, against a bar of 0.40 and 0.38 for predicting no change", "work of separation": "an error in a change of 1.04 J/m², against a bar of 0.45 and 0.54 for predicting no change"}}, "known_limit": "Against measurements of liquid metals on crystals with a gap, this method's works of separation did worse than predicting no change. They are those of ideal, clean faces, and can be many times the measured ones, above all on diamond, SiC and nitrides. Our DFT code often warns that a k-mesh, which is shifted off Γ, lacks the crystal's symmetry. For 107 bulk crystals with that warning, the HSE06 gaps were within 0.1 eV of VASP's. Its effect on the slabs is untested.", "warnings": ["Nothing tests how far the two crystals would react in time, or whether this interface could be grown. Other faces, endings or oxygen contents can give very different values."], "substrate": {"formula": "Ca4Bi2O", "space_group": "I4/mmm", "lattice_lengths_A": [4.722, 4.722, 16.466], "face": "(001)", "cells_in_the_ending": 1, "outer_planes_before_relaxing": "Ca, Bi at 0.4 Å, Ca₂O at 2.7 Å", "on_the_relaxed_bare_face": "each element's outermost atom lies at a depth of 0.0 Å for Ca, 0.2 Å for Bi and 2.5 Å for O", "hse06_gap_eV": 0.92, "r2scan_rvv10_gap_without_spin_orbit_coupling_eV": 1.15, "spin_orbit_coupling_included": true, "bare_ionisation_energy_eV": 3.53, "bare_electron_affinity_eV": 2.6}, "film": {"formula": "NbIr", "space_group": "P4/mmm", "lattice_lengths_A": [2.853, 2.853, 3.857], "face": "(101)", "cells_in_the_ending": 1, "outer_planes_before_relaxing": "NbIr, NbIr at 2.3 Å", "on_the_relaxed_bare_face": "each element's outermost atom lies at a depth of 0.0 Å for Nb and 0.3 Å for Ir", "note": "The lattice lengths are the unstrained crystal's, and the bare levels the strained film's.", "bare_work_function_eV": 4.31}, "fit": "5 cells of NbIr(101) on 3 of Ca₄Bi₂O(001), with [10-1] along [010], in 66.9 Å² and 123 atoms; the film is strained by −0.7% and −1.6% in the plane and +1.2% along its normal", "values": {"electron_barrier_eV": 0.78, "hole_barrier_eV": 0.15, "work_of_separation_J_per_m2": 1.93, "shortest_distance_across_A": 2.86, "interface_dipole_eV": 0.93}, "standard_errors": {}, "definitions": {"electron_barrier_eV": "The substrate's conduction edge less the Fermi level.", "hole_barrier_eV": "The Fermi level less the substrate's valence edge.", "work_of_separation_J_per_m2": "The energy to part the interface into two relaxed slabs, with the film still strained.", "shortest_distance_across_A": "The shortest distance between an atom of the substrate and one of the film.", "interface_dipole_eV": "How far joining raises the film's levels against the substrate's, from where a common vacuum level puts them."}, "search": ["the learned potential PET-MAD, with D3's dispersion, relaxed 32 placings, and has a work of separation of 2.00 J/m² for this one", "Ca₄Bi₂O ends, before relaxing and in one cell of its face, in Ca, Bi at 0.4 Å, Ca₂O at 2.7 Å", "NbIr ends, before relaxing and in one cell of its face, in NbIr, NbIr at 2.3 Å", "NbIr's (101) is (111) on the fcc-like axes that are often used for it"], "other_endings": [], "bonding": "shortest distance across 2.86 Å (Ir–Ca, the film's atom first); contacts within 1.17 times their covalent radii and 0.7 Å of both atoms' shortest: Ir–Ca 7.5 per nm² at 2.86–3.44 Å, Nb–Bi 7.5 per nm² at 2.97–3.41 Å, Nb–Ca 6.0 per nm² at 3.47–3.49 Å", "structure": {"cell_A": [[4.722, 0.0, 0.0], [0.0, 14.165, 0.0], [0.0, 0.0, 50.4]], "symbols": "Ca Bi Ca Ca O Bi Ca Ca Bi Ca Ca O Bi Ca Ca Bi Ca Ca O Bi Ca Ca Bi Ca Ca O Bi Ca Ca Bi Ca Ca O Bi Ca Ca Bi Ca Ca O Bi Ca Ca Bi Ca Ca O Bi Ca Ca Bi Ca Ca O Bi Ca Ca Bi Ca Ca O Bi Ca Nb Ir Nb Ir Nb Ir Nb Ir Nb Ir Nb Ir Nb Ir Nb Ir Nb Ir Nb Ir Nb Ir Nb Ir Nb Ir Nb Ir Nb Ir Nb Ir Nb Ir Nb Ir Nb Ir Nb Ir Nb Ir Nb Ir Nb Ir Nb Ir Nb Ir Nb Ir Nb Ir Nb Ir Nb Ir Nb Ir", "substrate_atoms": 63, "positions_from_the_learned_potential_A": [[4.72, 0.0, 7.18], [2.36, 2.36, 7.33], [2.36, 14.16, 9.71], [4.72, 2.36, 9.71], [4.72, 14.16, 9.65], [2.36, 2.36, 12.03], [0.0, 0.0, 12.4], [2.36, 2.36, 15.26], [0.0, 0.0, 15.63], [0.0, 2.36, 17.94], [2.36, 0.0, 17.94], [2.36, 2.36, 17.94], [0.0, 0.0, 20.26], [2.36, 2.36, 20.63], [0.0, 0.0, 23.49], [2.36, 2.36, 23.86], [2.36, 0.01, 26.1], [0.0, 2.34, 26.14], [0.0, 0.0, 26.01], [2.36, 2.25, 28.53], [0.0, 4.72, 28.88], [4.72, 4.72, 7.18], [2.36, 7.08, 7.33], [2.36, 4.72, 9.71], [4.72, 7.08, 9.71], [4.72, 4.72, 9.65], [2.36, 7.08, 12.03], [0.0, 4.72, 12.4], [2.36, 7.08, 15.26], [0.0, 4.72, 15.63], [0.0, 7.08, 17.94], [2.36, 4.72, 17.94], [2.36, 7.08, 17.94], [0.0, 4.72, 20.26], [2.36, 7.08, 20.63], [0.0, 4.72, 23.49], [2.36, 7.08, 23.86], [2.36, 4.72, 26.17], [0.0, 7.11, 26.14], [0.0, 4.72, 26.2], [2.36, 7.2, 28.52], [0.0, 9.56, 28.93], [4.72, 9.44, 7.18], [2.36, 11.8, 7.33], [2.36, 9.44, 9.71], [4.72, 11.8, 9.71], [4.72, 9.44, 9.65], [2.36, 11.8, 12.03], [0.0, 9.44, 12.4], [2.36, 11.8, 15.26], [0.0, 9.44, 15.63], [0.0, 11.8, 17.94], [2.36, 9.44, 17.94], [2.36, 11.8, 17.94], [0.0, 9.44, 20.26], [2.36, 11.8, 20.63], [0.0, 9.44, 23.49], [2.36, 11.8, 23.86], [2.36, 9.44, 26.1], [0.0, 11.8, 26.06], [0.0, 9.44, 25.99], [2.36, 11.8, 28.32], [0.0, 14.05, 28.92], [2.09, 8.98, 43.22], [4.45, 10.4, 43.01], [4.46, 8.98, 40.74], [2.13, 10.4, 40.98], [1.39, 8.99, 38.5], [3.75, 10.41, 38.5], [3.06, 8.99, 36.18], [0.7, 10.41, 36.18], [0.03, 8.99, 33.95], [2.37, 10.41, 33.68], [2.37, 8.94, 31.41], [0.01, 10.4, 31.68], [2.09, 11.82, 43.22], [4.45, 13.23, 43.01], [4.46, 11.82, 40.74], [2.13, 13.23, 40.98], [1.39, 11.82, 38.5], [3.75, 13.24, 38.5], [3.06, 11.82, 36.18], [0.7, 13.24, 36.18], [0.03, 11.82, 33.95], [2.37, 13.23, 33.68], [2.37, 11.82, 31.28], [0.01, 13.23, 31.68], [2.09, 0.49, 43.22], [4.45, 1.9, 43.01], [4.46, 0.48, 40.74], [2.13, 1.9, 40.98], [1.39, 0.49, 38.5], [3.75, 1.91, 38.5], [3.06, 0.49, 36.18], [0.7, 1.91, 36.18], [0.03, 0.49, 33.95], [2.37, 1.9, 33.69], [2.37, 0.53, 31.41], [0.01, 1.91, 31.7], [2.09, 3.32, 43.22], [4.45, 4.73, 43.01], [4.46, 3.32, 40.74], [2.13, 4.73, 40.98], [1.39, 3.32, 38.5], [3.75, 4.74, 38.5], [3.06, 3.32, 36.18], [0.7, 4.74, 36.18], [0.03, 3.31, 33.97], [2.37, 4.74, 33.72], [2.37, 3.34, 31.35], [0.01, 4.74, 31.7], [2.09, 6.15, 43.22], [4.45, 7.57, 43.01], [4.46, 6.15, 40.74], [2.13, 7.57, 40.98], [1.39, 6.16, 38.5], [3.75, 7.57, 38.5], [3.06, 6.16, 36.18], [0.7, 7.57, 36.18], [0.03, 6.16, 33.97], [2.37, 7.57, 33.69], [2.37, 6.13, 31.35], [0.01, 7.56, 31.71]], "relaxed_positions_A": [[4.72, 0.0, 7.18], [2.36, 2.36, 7.33], [2.36, 14.16, 9.71], [4.72, 2.36, 9.71], [4.72, 14.16, 9.65], [2.36, 2.36, 12.03], [0.0, 0.0, 12.4], [2.36, 2.36, 15.26], [0.0, 0.0, 15.63], [0.0, 2.36, 17.94], [2.36, 0.0, 17.94], [2.36, 2.36, 17.94], [0.0, 0.0, 20.26], [2.36, 2.36, 20.63], [0.0, 0.0, 23.49], [2.36, 2.36, 23.86], [2.36, 0.0, 26.12], [0.0, 2.34, 26.15], [0.0, 0.01, 25.99], [2.36, 2.28, 28.51], [0.0, 4.72, 28.88], [4.72, 4.72, 7.18], [2.36, 7.08, 7.33], [2.36, 4.72, 9.71], [4.72, 7.08, 9.71], [4.72, 4.72, 9.65], [2.36, 7.08, 12.03], [0.0, 4.72, 12.4], [2.36, 7.08, 15.26], [0.0, 4.72, 15.63], [0.0, 7.08, 17.94], [2.36, 4.72, 17.94], [2.36, 7.08, 17.94], [0.0, 4.72, 20.26], [2.36, 7.08, 20.63], [0.0, 4.72, 23.49], [2.36, 7.08, 23.86], [2.36, 4.72, 26.17], [0.0, 7.1, 26.15], [0.0, 4.72, 26.18], [2.36, 7.17, 28.5], [0.0, 9.52, 28.95], [4.72, 9.44, 7.18], [2.36, 11.8, 7.33], [2.36, 9.44, 9.71], [4.72, 11.8, 9.71], [4.72, 9.44, 9.65], [2.36, 11.8, 12.03], [0.0, 9.44, 12.4], [2.36, 11.8, 15.26], [0.0, 9.44, 15.63], [0.0, 11.8, 17.94], [2.36, 9.44, 17.94], [2.36, 11.8, 17.94], [0.0, 9.44, 20.26], [2.36, 11.8, 20.63], [0.0, 9.44, 23.49], [2.36, 11.8, 23.86], [2.36, 9.44, 26.12], [0.0, 11.8, 26.09], [0.0, 9.44, 25.99], [2.37, 11.8, 28.35], [0.0, 14.08, 28.94], [2.1, 8.98, 43.23], [4.46, 10.4, 43.02], [4.47, 8.98, 40.75], [2.14, 10.4, 41.0], [1.41, 8.99, 38.51], [3.77, 10.4, 38.51], [3.08, 8.99, 36.19], [0.72, 10.4, 36.19], [0.01, 8.99, 33.98], [2.36, 10.41, 33.71], [2.37, 8.92, 31.42], [0.01, 10.39, 31.72], [2.1, 11.81, 43.23], [4.46, 13.23, 43.02], [4.47, 11.81, 40.75], [2.14, 13.23, 41.0], [1.41, 11.82, 38.51], [3.77, 13.24, 38.51], [3.08, 11.82, 36.19], [0.72, 13.24, 36.19], [0.01, 11.82, 33.99], [2.36, 13.23, 33.71], [2.37, 11.82, 31.33], [0.01, 13.24, 31.72], [2.1, 0.48, 43.23], [4.46, 1.9, 43.02], [4.47, 0.48, 40.75], [2.14, 1.9, 41.0], [1.41, 0.49, 38.51], [3.77, 1.9, 38.51], [3.08, 0.49, 36.19], [0.72, 1.9, 36.19], [0.01, 0.48, 33.98], [2.36, 1.91, 33.72], [2.37, 0.55, 31.42], [0.01, 1.9, 31.75], [2.1, 3.32, 43.23], [4.46, 4.73, 43.02], [4.47, 3.31, 40.75], [2.14, 4.73, 41.0], [1.41, 3.32, 38.51], [3.77, 4.74, 38.51], [3.08, 3.32, 36.19], [0.72, 4.74, 36.19], [0.01, 3.31, 33.99], [2.36, 4.74, 33.74], [2.37, 3.32, 31.37], [0.01, 4.74, 31.74], [2.1, 6.15, 43.23], [4.46, 7.56, 43.02], [4.47, 6.15, 40.75], [2.14, 7.56, 41.0], [1.41, 6.15, 38.51], [3.77, 7.57, 38.51], [3.08, 6.15, 36.19], [0.72, 7.57, 36.19], [0.01, 6.16, 33.99], [2.36, 7.56, 33.72], [2.37, 6.15, 31.36], [0.01, 7.57, 31.75]], "largest_force_eV_per_A": 0.04}, "run_times": ["structure search with the learned potential PET-MAD and D3 (123 atoms): 119 s on 16 vCPUs (AMD EPYC).", "r²SCAN+rVV10 potentials and edges of a bulk crystal in our DFT code (7 atoms): 9 s on 16 vCPUs (Intel Xeon).", "HSE06 band edges of a bulk crystal in our DFT code (7 atoms): 7 s on 16 vCPUs (AMD EPYC).", "r²SCAN+rVV10 relaxation of a slab in our DFT code, 3 runs (60 to 123 atoms): 101 to 1,176 s each on 16 vCPUs (Intel Xeon).", "r²SCAN+rVV10 single point of a slab in our DFT code, 3 runs (60 to 123 atoms): 60 to 575 s each on 16 vCPUs (Intel Xeon)."]}